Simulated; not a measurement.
{"property": "nucleation of a metal on a surface: a small cluster, flat against heaped", "metal": "Ru", "atoms": 4, "substrate": "W(110)", "series": ["Ru clusters on W(110), by the number of atoms", "Clusters of 4 atoms on W(110), by the metal", "Clusters of 4 Ru atoms, by the substrate"], "slab": "The slab was cut from the bulk crystal, and its lowest 48 atoms are held. Its cell has 96 atoms.", "method": "Plane-wave PAW DFT, with a dipole correction, a 3×3 k-mesh and 0.15 eV of Gaussian smearing, from which the energies are extrapolated to none. r²SCAN+rVV10 (cutoff 450 eV) chose the structures. RPBE (420 eV) and PBEsol (420 eV) relaxed those again wherever they give a value, with no wider search. Each of these has its own lattice constant. In the DFT code each final energy had a search for lower electronic states with collinear spins, which doesn't try every magnetic order. There is no spin–orbit, zero-point or thermal term, and no vibrations were calculated. The free atom is in each method's lowest state, which needn't be the real atom's.", "search": "The learned potentials PET-MAD-S v1.6.0 and PET-OMat-S v1.0.0 (with D3) relaxed 200 random, grown and altered starts, and any that split or came within 4.3 Å of its periodic image was dropped. r²SCAN+rVV10 at 450 eV on a 2×2 k-mesh shifted off Γ began to relax 12 of their low structures, and went on with 3, of which 1 had the full settings. A potential also chose some of the relaxations' steps, but every structure here ends on DFT's own forces (at most 0.06 eV/Å, or 0.08 in the other relaxed methods).", "definitions": "A cluster is heaped if an atom sits on top of others, or stands over 1.2 Å above one and clearly further from the slab, so an upright one counts. Any other is called flat, and can be tilted, puckered or even three-dimensional. Either may be a saddle. One under which a bond of the slab has parted counts apart, as reacted. Reactions, alloying and defects weren't searched for. But for their difference, the energies are of the lower of flat and heaped, and a positive binding is a gain.", "known_errors": "This method missed our own marks against measurements. In r²SCAN+rVV10, dimers' binding on metals had a median error of 47% (0.09 eV; always guessing the measured median gives 34%), too strong in 6 of 14, with the right sign in 10 of 11 changes over 0.1 eV. Lone atoms' binding, nearly all on metals, had a median error of 26% (0.53 eV; always guessing the measured median gives 15%), too strong in 21 of 26, with the right sign in 48 of 62 changes over 0.1 eV. Whether the flat cluster of six is the lower gave the observed wetting in 50 of 59 pairs, and wrongly said 'wets' in 9 and 'does not wet' in 0, while guessing that metals alone are wetted gets 50. No nitride, silica or passivated face was among these. A search of twice the effort from another seed, on 25 random pairs of this sort, ended over 0.1 eV lower for 8 of 129 structures and as much higher for 1 (by at most 1.2 eV, or 11% of that one's binding against free atoms). It found 6 forms that the first hadn't, and missed 3. With a denser mesh (and a metal one layer thicker) or a wider sheet, the binding per atom of 12 clusters of four against free atoms moved by at most 0.09 eV (2%). Heaped less flat moved by at most 0.11 eV (10% of its mean size), but for one case whose new search missed the lowest heap, by 2.0 eV.", "energies_eV": {"binding per atom, against lone adatoms": {"r²SCAN+rVV10": 0.04, "RPBE": 0.01, "PBEsol": 0.09}, "binding of the last atom, against a lone adatom": {"r²SCAN+rVV10": 0.11, "RPBE": 0.08, "PBEsol": 0.19}, "energy per atom over the bulk metal": {"r²SCAN+rVV10": 0.02, "RPBE": -0.17, "PBEsol": 0.15}, "binding per atom, against free atoms": {"r²SCAN+rVV10": 6.65, "RPBE": 6.14, "PBEsol": 7.62}, "binding against two clusters, of 2 and 2 atoms": {"r²SCAN+rVV10": 0.44, "RPBE": 0.37, "PBEsol": 0.47}}, "agreement_on_the_sign": {"binding per atom, against lone adatoms": "too close to tell, as a value is within 0.04 eV of zero"}, "forms_not_found": {"heaped": "Of the heaped structures that r²SCAN+rVV10 followed, 2 became flat."}, "structures_in_r²SCAN+rVV10": {"surface_cell_ang": [[10.95, -7.74], [7.3, 10.33]], "flat": {"shape": "a line", "raised_atoms": 0, "distances_between_neighbours_ang": [2.86, 2.87, 2.9], "each_atom's_nearest_in_the_slab_ang": ["W 2.39, W 2.49, W 2.67", "W 2.41, W 2.43", "W 2.40, W 2.43, W 2.76", "W 2.39, W 2.49, W 2.66"], "heights_over_the_clean_slab's_highest_atom_but_H_ang": [1.86, 1.85, 1.85, 1.86], "largest_move_of_a_slab_atom_but_H_ang": 0.11, "bader_charge_e": -2.3, "atoms'_Hirshfeld_moments_muB": [0.0, 0.0, 0.0, 0.0], "moment_of_the_cell_muB": 0.0, "work_function_eV": 4.4, "binding_within_the_cluster_lifted_off_and_frozen_eV": 4.25, "binding_of_that_frozen_cluster_to_the_slab_eV": 22.34, "distance_to_its_periodic_image_ang": 8.0, "atoms_from_its_middle_ang": ["Ru 4.32 -0.05 0.01", "Ru 1.45 -0.04 -0.01", "Ru -1.45 0.04 -0.01", "Ru -4.31 0.05 0.01"], "nearest_slab_atoms_ang": ["W -5.03 -1.33 -1.81", "W 5.05 1.33 -1.81", "W -2.31 -1.33 -1.78", "W 2.33 1.33 -1.78", "W 0.41 -1.34 -1.78", "W -0.39 1.33 -1.77", "W 3.15 -1.33 -1.78", "W -3.14 1.33 -1.78", "W -5.86 1.30 -1.76", "W 5.88 -1.30 -1.76"]}}, "lone_adatom": {"binding_against_the_free_atom_eV": {"r²SCAN+rVV10": 6.6, "RPBE": 6.13, "PBEsol": 7.53}, "in_r²SCAN+rVV10": {"each_atom's_nearest_in_the_slab_ang": ["W 2.40, W 2.40"], "heights_over_the_clean_slab's_highest_atom_but_H_ang": [1.8], "largest_move_of_a_slab_atom_but_H_ang": 0.08, "bader_charge_e": -0.64, "atoms'_Hirshfeld_moments_muB": [0.0], "moment_of_the_cell_muB": 0.0, "work_function_eV": 4.72}}, "free_atom's_unpaired_electrons": {"r²SCAN+rVV10": 4.0, "RPBE": 4.0, "PBEsol": 4.0}, "bulk_metal_cohesive_energy_eV": {"r²SCAN+rVV10": 6.67, "RPBE": 5.98, "PBEsol": 7.77}, "clean_slab_in_r²SCAN+rVV10": {"work_function_eV": 4.98}, "other_runs": "Those of the lone adatom, the clean slab and the other references are in this pair's record of two atoms, and each smaller cluster's in its own.", "run_times": ["search for a cluster's structures on the learned potential PET-MAD-S v1.6.0 (100 atoms): 638 s on 8 vCPUs (AMD EPYC).", "search for a cluster's structures on the learned potential PET-OMat-S v1.0.0 (100 atoms): 467 s on 8 vCPUs (AMD EPYC).", "r²SCAN+rVV10 points of a first look at a cluster (first steps chosen on PET-MAD-S v1.6.0, corrected to them), in the DFT code, 7 runs (100 atoms): 409 to 890 s each on 16 vCPUs (AMD EPYC).", "r²SCAN+rVV10 points of a first look at a cluster (first steps chosen on PET-OMat-S v1.0.0, corrected to them), in the DFT code, 5 runs (100 atoms): 392 to 700 s each on 16 vCPUs (AMD EPYC).", "r²SCAN+rVV10 points that relax a cluster (first steps chosen on PET-MAD-S v1.6.0, corrected to them), in the DFT code (100 atoms): 338 s on 16 vCPUs (AMD EPYC).", "r²SCAN+rVV10 points that relax a cluster (first steps chosen on PET-OMat-S v1.0.0, corrected to them), in the DFT code (100 atoms): 4,617 s on 16 vCPUs (AMD EPYC).", "r²SCAN+rVV10 points that relax a cluster, with the search for lower states (first steps chosen on PET-OMat-S v1.0.0, corrected to them), in the DFT code (100 atoms): 1,099 s on 32 vCPUs (Intel Xeon).", "RPBE points that relax a cluster, with the search for lower states (first steps chosen on PET-OMat-S v1.0.0, corrected to them), in the DFT code (100 atoms): 282 s on 32 vCPUs (AMD EPYC).", "PBEsol points that relax a cluster, with the search for lower states (first steps chosen on PET-OMat-S v1.0.0, corrected to them), in the DFT code (100 atoms): 256 s on 32 vCPUs (Intel Xeon).", "r²SCAN+rVV10 single points of a cluster lifted off its slab, with the search for lower states, in the DFT code (4 atoms): 842 s on 8 vCPUs (AMD EPYC)."]}